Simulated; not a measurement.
{"subject": "Diffusion of Cu along the Σ11 (332)[1-10] symmetric tilt boundary of Al (fcc)", "series": ["Solutes and the host's own atoms diffusing along the Σ11 (332)[1-10] symmetric tilt boundary of Al (fcc), in which the moving element changes", "Diffusion of Cu along grain boundaries of Al (fcc), in which the boundary changes", "Diffusion of Cu along the Σ11 (332)[1-10] symmetric tilt boundary of metals, in which the host changes"], "method": "Plane-wave PAW r²SCAN, at a cutoff of 450 eV, with no spin–orbit coupling, zero-point energy, tunnelling or entropy. The periodic cell has 204 sites and one defect, 8.5 Å from its images. Its size is fixed, as are the atoms at its second boundary, 14.8 Å away. The perfect crystal's cell has 108 sites, and meshes that are about as dense. A learned potential proposed the defect's forms and the hops between them, some of several atoms at once, within about 4.5 Å of the boundary. An optimiser of ours then relaxed on r²SCAN's forces the forms that might be lowest, and the forms and saddles of the lowest routes, aiming at 0.03 eV/Å, on 3 k-points and with a Gaussian smearing of 0.25 eV. Those runs had no spin. It passed by those of the host's hops that the potential, corrected by the case's DFT results, put about 0.3 eV or more under their route's top. Hops in which atoms pass from site to site in a ring round the cell were left out. Each relaxed hop was traced from end to end, in steps that move no atom by more than about 1 Å, so a short one may have no points but its ends and its top. No frequencies were calculated. Each energy is a single point on 17 k-points, with a search for lower electronic states, extrapolated from a smearing of 0.15 eV. There the program solves a few k-points and interpolates to the rest, and the search's trials take a coarser mesh. The other methods are such single points on r²SCAN's deciding structures, on 17 k-points, scaled to their own volume of Al: PBEsol (360 eV, lengths × 1.0048) and RPBE (360 eV, lengths × 1.0177). Lengths, charges and moments are r²SCAN's. A route is a chain of hops that carries Cu on without end, at least partly along the named direction, and its migration barrier is its highest point over that defect's lowest form. A guest and its vacancy or extra atom travel together, within about half the cell's width, so routes on which they part are left out. Each activation energy counts from the lowest state in its own cell, so where the boundary binds the mover it can have a higher one than the crystal and still carry more. An activation energy adds the cost of forming that defect from the lowest state of Cu in the same cell, with the host's atoms taken from or given to the perfect crystal.", "known_errors": "In random cases without a gap, a second search, twice as hard and on another potential, changed the easiest direction's value by 0.03 eV on average (2% of the mean value), and by over 0.1 eV in 4 of 32, and the other direction's by 0.02 eV on average (1% of the mean value), and by over 0.1 eV in 3 of 32. In tests, mostly of metals' grain boundaries, a new search in a cell of about twice the area changed the easiest direction's value by 0.15 eV on average (8% of the mean value), and by over 0.1 eV in 7 of 12, and the other direction's by 0.13 eV on average (6% of the mean value), and by over 0.1 eV in 3 of 11. One ordered boundary or interface at 0 K isn't a real one, which is more disordered and has many routes.", "lab_check": "This sort missed its lab check, of activation energies in metals. Differences between guests in one metal were off by 0.41 eV, or 148% of their measured size. Differences between metals' self-diffusion were off by 0.50 eV, or 54% of their measured size. Most guests' measurements are of the triple product, which includes segregation, and were compared with the route's top over the guest in the perfect crystal. The median of three of our higher-energy boundaries stood for a polycrystal. Each was taken in its easiest direction, though a real polycrystal needs the harder ones too.", "clean_boundary": {"method": "r²SCAN", "crystal": "fcc", "sigma": 11, "disorientation_deg": 50.48, "energy_J_m2": 0.542, "excess_volume_A": 0.36, "work_of_separation_J_m2": 1.48, "roomiest_hole_radius_A": 2.29, "roomiest_hole_radius_in_the_bulk_A": 2.0, "repeat_in_coincidence_cells": 1, "found_by": "A search of 1,744 trials on interatomic potentials, ranked by the learned PET-MAD, varied the grains' slide, the boundary's number of atoms and its repeat, at the crystal's composition. r²SCAN relaxed the lowest candidates, and this is the lowest of those that ended soundly, or the simplest that ties with it."}, "doubts": ["Some of these results are doubtful; see the notes after them."], "in_the_perfect_crystal": [{"defect": "Cu on a site", "searched": {"PET-MAD": {"starts": 5, "forms": 1}, "r²SCAN": {"forms": 1}}, "forms": [{"form": "A", "Cu": {"neighbours_A": {"Al": [2.77, 2.77, 2.78, 2.78, 2.78, 2.78, 2.79, 2.79, 2.79, 2.79, 2.79, 2.79]}, "next_atom_beyond_those_A": 3.99, "Voronoi_volume_A3": 15.3, "from_the_nearest_Al_site_A": 0.01}, "over_the_lowest_form_eV": {"r²SCAN": 0.0}}], "lowest_form_over_the_lowest_state_of_Cu_here_eV": {"r²SCAN": 0.0, "PBEsol": 0.0, "RPBE": 0.0}}, {"defect": "Cu in place of Al, with one Al vacancy", "searched": {"PET-MAD": {"starts": 20, "forms": 4, "paths": 6}, "r²SCAN": {"forms": 4, "paths": 2}}, "forms": [{"form": "A", "Cu": {"neighbours_A": {"Al": [2.73, 2.75, 2.75, 2.75, 2.75, 2.75, 2.75, 2.76, 2.76, 2.78, 2.79]}, "next_atom_beyond_those_A": 3.96, "Voronoi_volume_A3": 15.8, "from_the_nearest_Al_site_A": 0.06}, "emptiest_Al_site_before_it_was_emptied": {"neighbours_A": {"Al": [2.82, 2.82, 2.82, 2.82, 2.82, 2.82, 2.82, 2.82, 2.82, 2.82, 2.82, 2.82]}, "next_atom_beyond_those_A": 3.99, "Voronoi_volume_A3": 15.9}, "nearest_atom_to_that_site_now_A": 2.71, "Cu_to_that_A": 2.89, "over_the_lowest_form_eV": {"r²SCAN": 0.0}}, {"form": "B", "Cu": {"neighbours_A": {"Al": [2.76, 2.77, 2.77, 2.77, 2.78, 2.78, 2.79, 2.79, 2.8, 2.8, 2.8, 2.82]}, "next_atom_beyond_those_A": 3.98, "Voronoi_volume_A3": 15.3, "from_the_nearest_Al_site_A": 0.04}, "emptiest_Al_site_before_it_was_emptied": {"neighbours_A": {"Al": [2.82, 2.82, 2.82, 2.82, 2.82, 2.82, 2.82, 2.82, 2.82, 2.82, 2.82, 2.82]}, "next_atom_beyond_those_A": 3.99, "Voronoi_volume_A3": 15.9}, "nearest_atom_to_that_site_now_A": 2.78, "Cu_to_that_A": 5.61, "over_the_lowest_form_eV": {"r²SCAN": 0.02}}], "lowest_form_over_the_lowest_state_of_Cu_here_eV": {"r²SCAN": 0.73, "PBEsol": 0.75, "RPBE": 0.64}, "main_hops": [{"hop": 1, "between_forms": ["A", "A"], "atoms_that_move_A": [["Cu", 2.95]], "Cu_at_the_top": {"neighbours_A": {"Al": [2.47, 2.47, 2.47, 2.47, 3.02, 3.02, 3.04, 3.04]}, "next_atom_beyond_those_A": 3.71, "Voronoi_volume_A3": 18.8}, "top_over_its_two_ends_eV": {"r²SCAN": [0.65, 0.65]}, "top_over_the_lowest_form_eV": {"r²SCAN": 0.65}}], "lowest_route_in_any_direction": {"hops_in_a_repeat": 4, "repeat_A": 2.83, "highest_hop": 1, "migration_barrier_eV": {"r²SCAN": 0.65, "PBEsol": 0.59, "RPBE": 0.51}}}, {"defect": "Cu as an interstitial, or on a site beside an interstitial Al atom", "not_calculated": "The learned potential put this defect's forms, and any routes that it found, over 1 eV above another's."}], "at_the_boundary": [{"defect": "Cu on a site", "searched": {"PET-MAD": {"starts": 26, "forms": 10}, "r²SCAN": {"forms": 1}}, "forms": [{"form": "A", "Cu": {"height_A": 0.6, "neighbours_A": {"Al": [2.54, 2.56, 2.66, 2.66, 2.66, 2.67, 2.69, 2.69, 2.79, 2.8]}, "next_atom_beyond_those_A": 3.84, "Voronoi_volume_A3": 14.6, "from_the_nearest_Al_site_A": 0.17}, "over_the_lowest_form_eV": {"r²SCAN": 0.0}}], "lowest_form_over_the_lowest_state_of_Cu_here_eV": {"r²SCAN": 0.21, "PBEsol": 0.23, "RPBE": 0.17}}, {"defect": "Cu in place of Al, with one Al vacancy", "searched": {"PET-MAD": {"starts": 232, "forms": 225, "paths": 411}, "r²SCAN": {"forms": 12, "paths": 12, "further_tops_looked_at": 4}}, "forms": [{"form": "A", "Cu": {"height_A": 0.57, "neighbours_A": {"Al": [2.52, 2.52, 2.57, 2.58, 2.59, 2.6, 2.63, 2.63, 2.65]}, "next_atom_beyond_those_A": 3.75, "Voronoi_volume_A3": 14.0, "from_the_nearest_Al_site_A": 0.27}, "emptiest_Al_site_before_it_was_emptied": {"height_A": 0.59, "neighbours_A": {"Al": [2.66, 2.69, 2.72, 2.72, 2.75, 2.75, 2.8, 2.8, 2.82, 2.82]}, "next_atom_beyond_those_A": 3.77, "Voronoi_volume_A3": 16.3}, "nearest_atom_to_that_site_now_A": 2.28, "Cu_to_that_A": 2.94, "over_the_lowest_form_eV": {"r²SCAN": 0.0}}, {"form": "B", "Cu": {"height_A": 0.63, "neighbours_A": {"Al": [2.51, 2.53, 2.56, 2.62, 2.63, 2.65, 2.68, 2.69, 2.71]}, "next_atom_beyond_those_A": 3.77, "Voronoi_volume_A3": 14.8, "from_the_nearest_Al_site_A": 0.25}, "emptiest_Al_site_before_it_was_emptied": {"height_A": 1.69, "neighbours_A": {"Al": [2.75, 2.75, 2.77, 2.82, 2.82, 2.82, 2.82, 2.83, 2.83, 2.91, 2.91, 2.94]}, "next_atom_beyond_those_A": 3.95, "Voronoi_volume_A3": 16.0}, "nearest_atom_to_that_site_now_A": 2.36, "Cu_to_that_A": 2.83, "over_the_lowest_form_eV": {"r²SCAN": 0.27}}, {"form": "C", "Cu": {"height_A": 0.58, "neighbours_A": {"Al": [2.52, 2.53, 2.61, 2.64, 2.66, 2.67, 2.7, 2.7, 2.76]}, "next_atom_beyond_those_A": 3.81, "Voronoi_volume_A3": 15.4, "from_the_nearest_Al_site_A": 0.16}, "emptiest_Al_site_before_it_was_emptied": {"height_A": 0.63, "neighbours_A": {"Al": [2.78, 2.78, 2.8, 2.8, 2.82, 2.82, 2.93, 2.93, 2.94, 2.96, 2.96, 3.01]}, "next_atom_beyond_those_A": 4.07, "Voronoi_volume_A3": 17.0}, "nearest_atom_to_that_site_now_A": 2.49, "Cu_to_that_A": 2.75, "over_the_lowest_form_eV": {"r²SCAN": 0.44}}, {"form": "D", "Cu": {"height_A": 0.7, "neighbours_A": {"Al": [2.63, 2.65, 2.65, 2.76, 2.77, 2.78, 2.82, 2.84, 2.87, 2.88, 2.92]}, "next_atom_beyond_those_A": 4.02, "Voronoi_volume_A3": 15.9, "from_the_nearest_Al_site_A": 0.1}, "emptiest_Al_site_before_it_was_emptied": {"height_A": 0.59, "neighbours_A": {"Al": [2.66, 2.69, 2.72, 2.72, 2.75, 2.75, 2.8, 2.8, 2.82, 2.82]}, "next_atom_beyond_those_A": 3.77, "Voronoi_volume_A3": 16.3}, "nearest_atom_to_that_site_now_A": 1.69, "Cu_to_that_A": 2.86, "host_atoms_well_off_their_sites": 1, "over_the_lowest_form_eV": {"r²SCAN": 0.57}}], "lowest_form_over_the_lowest_state_of_Cu_here_eV": {"r²SCAN": 0.51, "PBEsol": 0.5, "RPBE": 0.43}, "main_hops": [{"hop": 1, "between_forms": ["A", "A"], "atoms_that_move_A": [["Cu", 3.03]], "Cu_at_the_top": {"height_A": 0.67, "neighbours_A": {"Al": [2.36, 2.42, 2.46, 2.59, 2.6, 2.69, 2.69]}, "next_atom_beyond_those_A": 3.53, "Voronoi_volume_A3": 16.0}, "top_over_its_two_ends_eV": {"r²SCAN": [0.51, 0.51]}, "top_over_the_lowest_form_eV": {"r²SCAN": 0.51}}, {"hop": 2, "between_forms": ["A", "B"], "atoms_that_move_A": [["Al", 2.15]], "Al_at_the_top": {"height_A": 0.43, "neighbours_A": {"Cu": [2.47], "Al": [2.59, 2.59, 2.67, 2.89, 3.06, 3.07, 3.12]}, "next_atom_beyond_those_A": 3.42, "Voronoi_volume_A3": 19.1}, "top_over_its_two_ends_eV": {"r²SCAN": [0.54, 0.27]}, "top_over_the_lowest_form_eV": {"r²SCAN": 0.54}}, {"hop": 3, "between_forms": ["B", "B"], "atoms_that_move_A": [["Al", 2.63]], "Al_at_the_top": {"height_A": 1.57, "neighbours_A": {"Cu": [2.47], "Al": [2.66, 2.7, 2.87, 2.88, 2.9, 2.99, 2.99]}, "next_atom_beyond_those_A": 3.36, "Voronoi_volume_A3": 19.4}, "top_over_its_two_ends_eV": {"r²SCAN": [0.3, 0.3]}, "top_over_the_lowest_form_eV": {"r²SCAN": 0.57}}, {"hop": 4, "between_forms": ["D", "one that isn't listed"], "atoms_that_move_A": [["Al", 2.32], ["Al", 0.96]], "Al_at_the_top": {"height_A": 0.45, "neighbours_A": {"Cu": [2.5], "Al": [2.61, 2.61, 2.78, 2.81, 2.84, 3.01, 3.02]}, "next_atom_beyond_those_A": 3.27, "Voronoi_volume_A3": 18.3}, "top_over_the_lowest_form_eV": {"r²SCAN": 0.92}}, {"hop": 5, "between_forms": ["one that isn't listed", "one that isn't listed"], "atoms_that_move_A": [["Cu", 3.16], ["Al", 1.71], ["Al", 1.56]], "Cu_at_the_top": {"height_A": 1.22, "neighbours_A": {"Al": [2.4, 2.48, 2.52, 2.54, 2.65, 2.71, 2.87]}, "next_atom_beyond_those_A": 3.34, "Voronoi_volume_A3": 17.3}, "top_over_the_lowest_form_eV": {"r²SCAN": 0.94}}, {"hop": 6, "between_forms": ["D", "C"], "atoms_that_move_A": [["Cu", 2.81], ["Al", 0.91]], "Cu_at_the_top": {"height_A": 0.26, "neighbours_A": {"Al": [2.4, 2.42, 2.55, 2.55, 2.59, 2.7]}, "next_atom_beyond_those_A": 3.01, "Voronoi_volume_A3": 16.9}, "top_over_its_two_ends_eV": {"r²SCAN": [0.45, 0.58]}, "top_over_the_lowest_form_eV": {"r²SCAN": 1.02}}], "lowest_route_along_[1-10]": {"hops_in_a_repeat": 4, "repeat_A": {"[1-10]": 2.82, "[11-3]": 0.0}, "highest_hop": 3, "migration_barrier_eV": {"r²SCAN": 0.57, "PBEsol": 0.52, "RPBE": 0.45}}, "lowest_route_along_[11-3]": {"hops_in_a_repeat": 20, "repeat_A": {"[1-10]": 0.0, "[11-3]": 13.25}, "highest_hop": 6, "migration_barrier_eV": {"r²SCAN": 1.02, "PBEsol": 0.93, "RPBE": 0.79}}}, {"defect": "Cu as an interstitial, or on a site beside an interstitial Al atom", "searched": {"PET-MAD": {"starts": 163, "forms": 57, "paths": 676}, "r²SCAN": {"forms": 11, "paths": 10, "further_tops_looked_at": 21}}, "forms": [{"form": "A", "Cu": {"height_A": 0.51, "neighbours_A": {"Al": [2.41, 2.44, 2.44, 2.46, 2.51, 2.51, 2.55, 2.55]}, "next_atom_beyond_those_A": 3.58, "Voronoi_volume_A3": 13.2, "from_the_nearest_Al_site_A": 2.24}, "over_the_lowest_form_eV": {"r²SCAN": 0.0}}, {"form": "B", "Cu": {"height_A": 0.49, "neighbours_A": {"Al": [2.51, 2.6, 2.62, 2.63, 2.65, 2.67, 2.67, 2.67, 2.77, 2.96, 3.16]}, "next_atom_beyond_those_A": 3.78, "Voronoi_volume_A3": 14.5, "from_the_nearest_Al_site_A": 0.27}, "Al_atom_farthest_off_a_site": {"height_A": 0.58, "neighbours_A": {"Al": [2.49, 2.51, 2.59, 2.63, 2.65, 2.7, 2.76, 3.06], "Cu": [2.51]}, "next_atom_beyond_those_A": 3.44, "Voronoi_volume_A3": 14.9, "from_the_nearest_Al_site_A": 2.12}, "Cu_to_that_A": 2.51, "host_atoms_well_off_their_sites": 1, "over_the_lowest_form_eV": {"r²SCAN": 0.88}}, {"form": "C", "Cu": {"height_A": 0.48, "neighbours_A": {"Al": [2.43, 2.44, 2.46, 2.46, 2.5, 2.5, 2.54, 2.58]}, "next_atom_beyond_those_A": 3.6, "Voronoi_volume_A3": 13.5, "from_the_nearest_Al_site_A": 2.23}, "host_atoms_well_off_their_sites": 1, "over_the_lowest_form_eV": {"r²SCAN": 0.91}}], "lowest_form_over_the_lowest_state_of_Cu_here_eV": {"r²SCAN": 0.0, "PBEsol": 0.0, "RPBE": 0.0}, "main_hops": [{"hop": 1, "between_forms": ["A", "A"], "atoms_that_move_A": [["Cu", 2.76]], "Cu_at_the_top": {"height_A": 0.66, "neighbours_A": {"Al": [2.29, 2.34, 2.43, 2.57, 2.57, 2.58, 2.58]}, "next_atom_beyond_those_A": 3.35, "Voronoi_volume_A3": 14.4}, "top_over_its_two_ends_eV": {"r²SCAN": [0.66, 0.66]}, "top_over_the_lowest_form_eV": {"r²SCAN": 0.66}}, {"hop": 2, "between_forms": ["one that isn't listed", "B"], "atoms_that_move_A": [["Cu", 2.67], ["Al", 2.48], ["Al", 2.01]], "Cu_at_the_top": {"height_A": 1.05, "neighbours_A": {"Al": [2.37, 2.38, 2.38, 2.41, 2.55, 2.63, 2.65, 2.66]}, "next_atom_beyond_those_A": 3.55, "Voronoi_volume_A3": 13.3}, "top_over_the_lowest_form_eV": {"r²SCAN": 1.49}}, {"hop": 3, "between_forms": ["C", "B"], "atoms_that_move_A": [["Cu", 2.73]], "Cu_at_the_top": {"height_A": 0.31, "neighbours_A": {"Al": [2.37, 2.39, 2.43, 2.47, 2.58, 2.59]}, "next_atom_beyond_those_A": 3.27, "Voronoi_volume_A3": 16.2}, "top_over_its_two_ends_eV": {"r²SCAN": [0.63, 0.66]}, "top_over_the_lowest_form_eV": {"r²SCAN": 1.54}}, {"hop": 4, "between_forms": ["one that isn't listed", "one that isn't listed"], "atoms_that_move_A": [["Al", 1.94], ["Cu", 1.86], ["Al", 1.62], ["Al", 1.57], ["Al", 1.55]], "Cu_at_the_top": {"height_A": 1.66, "neighbours_A": {"Al": [2.33, 2.39, 2.4, 2.4, 2.42, 2.54, 2.59, 2.88]}, "next_atom_beyond_those_A": 3.37, "Voronoi_volume_A3": 13.2}, "top_over_the_lowest_form_eV": {"r²SCAN": 1.55}}], "lowest_route_along_[1-10]": {"hops_in_a_repeat": 1, "repeat_A": {"[1-10]": 2.82, "[11-3]": 0.0}, "highest_hop": 1, "migration_barrier_eV": {"r²SCAN": 0.66, "PBEsol": 0.58, "RPBE": 0.52}}, "lowest_route_along_[11-3]": {"highest_hop": 4, "migration_barrier_eV": {"r²SCAN": 1.55, "PBEsol": 1.39, "RPBE": 1.21}}}], "result": {"in the perfect crystal": {"carried_in_r²SCAN_by": "Cu in place of Al, with one Al vacancy", "activation_energy_eV": {"r²SCAN": 1.39, "PBEsol": 1.34, "RPBE": 1.14}}, "along [1-10]": {"carried_in_r²SCAN_by": "Cu as an interstitial, or on a site beside an interstitial Al atom", "activation_energy_eV": {"r²SCAN": 0.66, "PBEsol": 0.58, "RPBE": 0.52}}, "along [11-3]": {"carried_in_r²SCAN_by": "Cu in place of Al, with one Al vacancy", "activation_energy_eV": {"r²SCAN": 1.54, "PBEsol": 1.39, "RPBE": 1.21}}, "segregation_energy_eV_negative_if_bound": {"r²SCAN": -0.46, "PBEsol": -0.5, "RPBE": -0.37}, "easiest_top_over_the_lowest_state_in_the_perfect_crystal_eV": {"r²SCAN": 0.2, "PBEsol": 0.08, "RPBE": 0.15}, "easiest_direction_less_the_perfect_crystal_eV": {"r²SCAN": -0.73, "PBEsol": -0.76, "RPBE": -0.62}, "agreement": "The methods agree on the sign. In r²SCAN, PBEsol and RPBE the activation energy is lower along the boundary. They span 0.14 eV, or 18% of the largest.", "with_the_segregation_energy_counted": {"about": "That difference plus the segregation energy is the change in the activation energy of the flux of Cu, while it's dilute and in equilibrium with the perfect crystal. A strongly bound one soon fills its sites, and then gains less.", "easiest_direction_less_the_perfect_crystal_eV": {"r²SCAN": -1.18, "PBEsol": -1.26, "RPBE": -0.99}, "agreement": "The methods agree on the sign. In r²SCAN, PBEsol and RPBE that flux has a lower activation energy along the boundary. They span 0.27 eV, or 21% of the largest."}, "log10_rates": {"about": "The common logarithm of (kT/h) exp(−E/kT), per second, with that activation energy as E. The prefactor is assumed, and entropies and correlation are left out, so it may be off by a few powers of ten.", "at_100_C": {"easiest direction": {"r²SCAN": 4.0, "PBEsol": 5.1, "RPBE": 5.9, "spread": 1.9}, "perfect crystal": {"r²SCAN": -5.9, "PBEsol": -5.2, "RPBE": -2.5, "spread": 3.4}}, "at_400_C": {"easiest direction": {"r²SCAN": 8.2, "PBEsol": 8.8, "RPBE": 9.3, "spread": 1.1}, "perfect crystal": {"r²SCAN": 2.7, "PBEsol": 3.1, "RPBE": 4.6, "spread": 1.9}}}}, "structures": {"of": "Cu as an interstitial, or on a site beside an interstitial Al atom, at the boundary, relaxed in r²SCAN", "cell_A": [[8.4739, 0.0, 0.0], [0.0, 13.2488, 0.0], [0.0, 0.0, 29.6866]], "boundary_at_z_A": 14.84, "symbols": "Al Al Al Al Al Al Al Al Al Al Al Al Al Al Al Al Al Al Al Al Al Al Al Al Al Al Al Al Al Al Al Al Al Al Al Al Al Al Al Al Al Al Al Al Al Al Al Al Al Al Al Al Al Al Al Al Al Al Al Al Al Al Al Al Al Al Al Al Al Al Al Al Al Al Al Al Al Al Al Al Al Al Al Al Al Al Al Al Al Al Al Al Al Al Al Al Al Al Al Al Al Al Al Al Al Al Al Al Al Al Al Al Al Al Al Al Al Al Al Al Al Al Al Al Al Al Al Al Al Al Al Al Al Al Al Al Al Al Al Al Al Al Al Al Al Al Al Al Al Al Al Al Al Al Al Al Al Al Al Al Al Al Al Al Al Al Al Al Al Al Al Al Al Al Al Al Al Al Al Al Al Al Al Al Al Al Al Al Al Al Al Al Al Al Al Al Al Al Al Al Al Al Al Al Cu", "lowest_form_A": [[0.71, 9.9, 0.59], [2.12, 12.33, 0.63], [0.71, 1.39, 1.27], [2.12, 3.9, 1.68], [0.71, 6.35, 1.85], [0.71, 12.97, 27.83], [2.12, 10.52, 28.0], [0.71, 8.01, 28.41], [2.12, 5.7, 29.05], [0.71, 3.28, 29.09], [3.53, 9.9, 0.59], [4.94, 12.33, 0.63], [3.53, 1.39, 1.27], [4.94, 3.9, 1.68], [3.53, 6.35, 1.85], [3.53, 12.97, 27.83], [4.94, 10.52, 28.0], [3.53, 8.01, 28.41], [4.94, 5.7, 29.05], [3.53, 3.28, 29.09], [6.36, 9.9, 0.59], [7.77, 12.33, 0.63], [6.36, 1.39, 1.27], [7.77, 3.9, 1.68], [6.36, 6.35, 1.85], [6.36, 12.97, 27.83], [7.77, 10.52, 28.0], [6.36, 8.01, 28.41], [7.77, 5.7, 29.05], [6.36, 3.28, 29.09], [2.12, 8.67, 2.56], [0.7, 11.18, 2.96], [2.12, 0.28, 3.38], [0.71, 2.7, 3.8], [2.13, 5.13, 4.16], [0.71, 7.49, 4.64], [2.12, 9.93, 5.06], [0.71, 12.34, 5.53], [2.12, 1.5, 5.92], [0.71, 3.91, 6.33], [2.13, 6.3, 6.75], [0.72, 8.72, 7.17], [2.13, 11.13, 7.64], [0.72, 0.29, 8.07], [2.13, 2.68, 8.48], [0.72, 5.09, 8.88], [2.14, 7.51, 9.28], [0.73, 9.92, 9.75], [2.14, 12.35, 10.19], [0.72, 1.46, 10.68], [2.14, 3.88, 11.0], [0.72, 6.33, 11.4], [2.14, 8.67, 11.85], [0.73, 11.17, 12.27], [2.14, 0.22, 13.02], [0.74, 2.69, 13.16], [2.09, 5.17, 13.43], [0.72, 7.53, 14.19], [2.15, 9.93, 14.25], [2.14, 3.34, 15.44], [0.74, 0.9, 15.48], [2.15, 11.83, 16.11], [0.73, 9.32, 16.53], [2.12, 6.91, 16.8], [0.72, 4.54, 17.46], [2.14, 2.04, 17.81], [0.74, 12.94, 18.24], [2.14, 10.52, 18.65], [0.71, 8.1, 19.03], [2.13, 5.73, 19.52], [0.73, 3.28, 19.95], [2.14, 0.88, 20.39], [0.72, 11.71, 20.78], [2.14, 9.31, 21.2], [0.72, 6.92, 21.64], [2.13, 4.5, 22.06], [0.72, 2.09, 22.51], [2.13, 12.92, 22.92], [0.72, 10.54, 23.35], [2.13, 8.13, 23.76], [0.71, 5.71, 24.16], [2.12, 3.3, 24.62], [0.71, 0.86, 25.05], [2.13, 11.76, 25.53], [0.71, 9.32, 25.89], [2.12, 6.9, 26.3], [0.71, 4.55, 26.73], [2.12, 2.04, 27.13], [4.95, 8.67, 2.56], [3.53, 11.18, 2.96], [4.94, 0.28, 3.39], [3.54, 2.7, 3.8], [4.95, 5.13, 4.16], [3.54, 7.49, 4.64], [4.95, 9.93, 5.06], [3.54, 12.33, 5.53], [4.95, 1.5, 5.92], [3.54, 3.91, 6.33], [4.96, 6.3, 6.75], [3.55, 8.72, 7.17], [4.95, 11.13, 7.64], [3.54, 0.29, 8.06], [4.96, 2.68, 8.48], [3.55, 5.09, 8.88], [4.96, 7.52, 9.28], [3.55, 9.92, 9.75], [4.96, 12.35, 10.19], [3.55, 1.45, 10.67], [4.96, 3.88, 11.0], [3.56, 6.32, 11.38], [4.98, 8.67, 11.85], [3.56, 11.17, 12.28], [4.98, 0.22, 13.02], [3.56, 2.65, 13.14], [5.03, 5.17, 13.42], [3.56, 7.57, 14.09], [4.99, 9.94, 14.25], [5.0, 3.35, 15.44], [3.57, 0.93, 15.49], [4.97, 11.84, 16.11], [3.56, 9.34, 16.54], [5.01, 6.91, 16.8], [3.56, 4.47, 17.55], [4.98, 2.05, 17.81], [3.56, 12.95, 18.23], [4.97, 10.53, 18.65], [3.55, 8.09, 19.02], [4.97, 5.73, 19.52], [3.55, 3.26, 19.99], [4.96, 0.88, 20.39], [3.55, 11.71, 20.78], [4.96, 9.31, 21.2], [3.54, 6.92, 21.62], [4.96, 4.5, 22.06], [3.55, 2.08, 22.52], [4.96, 12.92, 22.92], [3.54, 10.54, 23.35], [4.95, 8.13, 23.76], [3.54, 5.71, 24.16], [4.95, 3.3, 24.62], [3.54, 0.86, 25.05], [4.95, 11.76, 25.53], [3.54, 9.32, 25.89], [4.94, 6.9, 26.3], [3.53, 4.55, 26.72], [4.95, 2.04, 27.13], [7.77, 8.67, 2.56], [6.36, 11.18, 2.96], [7.77, 0.28, 3.39], [6.36, 2.7, 3.8], [7.78, 5.13, 4.16], [6.36, 7.49, 4.64], [7.77, 9.93, 5.06], [6.36, 12.34, 5.53], [7.77, 1.5, 5.93], [6.36, 3.91, 6.33], [7.78, 6.3, 6.75], [6.37, 8.73, 7.17], [7.78, 11.13, 7.64], [6.37, 0.29, 8.07], [7.78, 2.68, 8.49], [6.38, 5.09, 8.88], [7.79, 7.52, 9.27], [6.38, 9.92, 9.75], [7.79, 12.35, 10.19], [6.37, 1.46, 10.68], [7.79, 3.9, 11.03], [6.4, 6.33, 11.4], [7.8, 8.67, 11.86], [6.39, 11.17, 12.27], [7.8, 0.23, 13.01], [6.39, 2.69, 13.16], [7.8, 5.21, 13.55], [6.41, 7.53, 14.18], [7.8, 9.95, 14.25], [7.8, 3.34, 15.46], [6.39, 0.9, 15.48], [7.8, 11.84, 16.11], [6.4, 9.32, 16.53], [7.8, 6.84, 16.67], [6.4, 4.54, 17.46], [7.8, 2.04, 17.83], [6.38, 12.94, 18.24], [7.79, 10.53, 18.65], [6.39, 8.1, 19.04], [7.79, 5.73, 19.53], [6.38, 3.28, 19.95], [7.79, 0.88, 20.39], [6.38, 11.72, 20.78], [7.78, 9.32, 21.2], [6.37, 6.92, 21.64], [7.78, 4.5, 22.06], [6.37, 2.09, 22.51], [7.78, 12.92, 22.92], [6.36, 10.54, 23.35], [7.77, 8.13, 23.76], [6.36, 5.71, 24.16], [7.77, 3.3, 24.62], [6.36, 0.86, 25.05], [7.78, 11.76, 25.53], [6.36, 9.32, 25.89], [7.77, 6.9, 26.3], [6.36, 4.55, 26.73], [7.77, 2.04, 27.13], [3.56, 5.46, 15.35]], "top_of_the_easiest_route_A": [[0.71, 9.9, 0.59], [2.12, 12.33, 0.63], [0.71, 1.39, 1.27], [2.12, 3.9, 1.68], [0.71, 6.35, 1.85], [0.71, 12.97, 27.83], [2.12, 10.52, 28.0], [0.71, 8.01, 28.41], [2.12, 5.7, 29.05], [0.71, 3.28, 29.09], [3.53, 9.9, 0.59], [4.94, 12.33, 0.63], [3.53, 1.39, 1.27], [4.94, 3.9, 1.68], [3.53, 6.35, 1.85], [3.53, 12.97, 27.83], [4.94, 10.52, 28.0], [3.53, 8.01, 28.41], [4.94, 5.7, 29.05], [3.53, 3.28, 29.09], [6.36, 9.9, 0.59], [7.77, 12.33, 0.63], [6.36, 1.39, 1.27], [7.77, 3.9, 1.68], [6.36, 6.35, 1.85], [6.36, 12.97, 27.83], [7.77, 10.52, 28.0], [6.36, 8.01, 28.41], [7.77, 5.7, 29.05], [6.36, 3.28, 29.09], [2.12, 8.66, 2.56], [0.71, 11.16, 2.96], [2.12, 0.25, 3.38], [0.71, 2.67, 3.79], [2.13, 5.1, 4.16], [0.71, 7.46, 4.63], [2.12, 9.89, 5.07], [0.71, 12.29, 5.53], [2.12, 1.45, 5.92], [0.72, 3.86, 6.32], [2.13, 6.26, 6.74], [0.72, 8.67, 7.17], [2.13, 11.06, 7.65], [0.72, 0.22, 8.07], [2.14, 2.61, 8.47], [0.73, 5.02, 8.87], [2.14, 7.45, 9.27], [0.73, 9.84, 9.77], [2.14, 12.26, 10.21], [0.72, 1.36, 10.66], [2.14, 3.8, 10.98], [0.73, 6.24, 11.39], [2.14, 8.57, 11.88], [0.73, 11.07, 12.3], [2.14, 0.13, 13.03], [0.74, 2.6, 13.12], [2.14, 5.1, 13.47], [0.74, 7.39, 14.24], [2.15, 9.82, 14.27], [2.14, 3.29, 15.4], [0.74, 0.9, 15.49], [2.14, 11.83, 16.08], [0.74, 9.38, 16.57], [2.15, 6.96, 16.75], [0.73, 4.61, 17.35], [2.15, 2.1, 17.8], [0.73, 12.99, 18.22], [2.13, 10.6, 18.68], [0.72, 8.15, 19.05], [2.14, 5.78, 19.48], [0.73, 3.36, 19.89], [2.13, 0.94, 20.37], [0.72, 11.79, 20.8], [2.12, 9.38, 21.25], [0.71, 6.96, 21.63], [2.12, 4.54, 22.03], [0.72, 2.14, 22.49], [2.13, 12.98, 22.92], [0.71, 10.59, 23.38], [2.12, 8.16, 23.78], [0.71, 5.74, 24.16], [2.12, 3.33, 24.61], [0.71, 0.9, 25.04], [2.12, 11.79, 25.54], [0.71, 9.34, 25.89], [2.12, 6.92, 26.3], [0.71, 4.56, 26.72], [2.12, 2.05, 27.12], [4.95, 8.66, 2.56], [3.53, 11.16, 2.96], [4.94, 0.25, 3.38], [3.54, 2.67, 3.79], [4.95, 5.1, 4.16], [3.54, 7.46, 4.63], [4.95, 9.89, 5.07], [3.54, 12.29, 5.53], [4.95, 1.45, 5.91], [3.54, 3.86, 6.32], [4.96, 6.26, 6.74], [3.55, 8.67, 7.17], [4.95, 11.06, 7.65], [3.54, 0.21, 8.06], [4.96, 2.6, 8.44], [3.55, 5.02, 8.86], [4.96, 7.45, 9.28], [3.56, 9.84, 9.77], [4.96, 12.26, 10.21], [3.55, 1.36, 10.65], [4.96, 3.76, 10.91], [3.54, 6.24, 11.38], [4.97, 8.56, 11.89], [3.56, 11.07, 12.3], [4.97, 0.14, 13.03], [3.54, 2.57, 13.11], [4.97, 4.97, 13.27], [3.57, 7.38, 14.22], [4.98, 9.82, 14.28], [4.98, 3.23, 15.36], [3.55, 0.88, 15.49], [4.97, 11.83, 16.09], [3.54, 9.43, 16.59], [4.97, 7.22, 17.17], [3.56, 4.6, 17.38], [4.97, 2.09, 17.8], [3.56, 12.99, 18.22], [4.96, 10.59, 18.69], [3.5, 8.2, 19.15], [4.96, 5.78, 19.55], [3.55, 3.35, 19.91], [4.96, 0.94, 20.37], [3.55, 11.78, 20.79], [4.96, 9.38, 21.25], [3.53, 6.96, 21.64], [4.95, 4.53, 22.05], [3.54, 2.14, 22.49], [4.96, 12.98, 22.92], [3.54, 10.58, 23.37], [4.95, 8.16, 23.77], [3.54, 5.73, 24.16], [4.95, 3.33, 24.62], [3.54, 0.9, 25.04], [4.95, 11.79, 25.54], [3.53, 9.34, 25.89], [4.94, 6.92, 26.3], [3.53, 4.56, 26.72], [4.95, 2.05, 27.13], [7.77, 8.66, 2.56], [6.36, 11.16, 2.96], [7.77, 0.25, 3.38], [6.36, 2.67, 3.79], [7.78, 5.1, 4.16], [6.36, 7.46, 4.63], [7.77, 9.89, 5.07], [6.36, 12.29, 5.53], [7.77, 1.45, 5.92], [6.37, 3.86, 6.32], [7.78, 6.26, 6.74], [6.37, 8.67, 7.17], [7.78, 11.06, 7.65], [6.37, 0.21, 8.06], [7.78, 2.6, 8.47], [6.38, 5.02, 8.86], [7.79, 7.45, 9.27], [6.38, 9.84, 9.77], [7.79, 12.26, 10.21], [6.37, 1.36, 10.65], [7.79, 3.8, 10.98], [6.4, 6.24, 11.38], [7.8, 8.57, 11.88], [6.38, 11.07, 12.3], [7.8, 0.13, 13.03], [6.41, 2.58, 13.11], [7.8, 5.1, 13.47], [6.39, 7.39, 14.22], [7.8, 9.82, 14.27], [7.81, 3.29, 15.4], [6.4, 0.88, 15.49], [7.8, 11.83, 16.08], [6.41, 9.42, 16.59], [7.79, 6.96, 16.75], [6.37, 4.59, 17.38], [7.79, 2.1, 17.8], [6.38, 12.99, 18.22], [7.8, 10.6, 18.68], [6.42, 8.2, 19.16], [7.78, 5.78, 19.48], [6.38, 3.34, 19.92], [7.79, 0.94, 20.37], [6.38, 11.78, 20.79], [7.8, 9.39, 21.25], [6.37, 6.96, 21.64], [7.78, 4.54, 22.03], [6.37, 2.14, 22.49], [7.78, 12.98, 22.92], [6.36, 10.58, 23.37], [7.77, 8.16, 23.78], [6.36, 5.74, 24.16], [7.77, 3.33, 24.61], [6.36, 0.9, 25.04], [7.78, 11.79, 25.54], [6.36, 9.34, 25.89], [7.77, 6.92, 26.3], [6.36, 4.56, 26.73], [7.77, 2.05, 27.12], [4.97, 5.65, 15.51]]}, "notes_on_the_results": {"doubts": ["For Cu as an interstitial, or on a site beside an interstitial Al atom, at the boundary: its highest hop along [11-3] moves 5 atoms at once, by 8.5 Å in all, in a cell only 8.5 Å wide, so its barrier may depend on that width."]}, "run_times": ["search for forms and paths on the learned potential PET-MAD, 24 runs (107 to 205 atoms): 2 to 2,344 s each on 8 vCPUs (AMD EPYC, Intel Xeon).", "search for forms and paths on the learned potential PET-MAD, 2 runs (203 to 205 atoms): 3,898 to 12,666 s each on 16 vCPUs (AMD EPYC).", "r²SCAN relaxations of forms, paths and saddles in the DFT code, 57 runs (107 to 205 atoms): 61 to 1,767 s each on 8 vCPUs (AMD EPYC, Intel Xeon).", "r²SCAN single point, with a search for lower electronic states, in the DFT code, 19 runs (203 to 205 atoms): 23 to 46 s each on one H100.", "PBEsol stresses of the perfect crystal, for its lattice, in the DFT code (1 atoms): 4 s on 16 vCPUs (AMD EPYC).", "PBEsol single point, with a search for lower electronic states, in the DFT code, 10 runs (203 to 205 atoms): 15 to 23 s each on one H100.", "RPBE stresses of the perfect crystal, for its lattice, in the DFT code (1 atoms): 4 s on 16 vCPUs (AMD EPYC).", "RPBE single point, with a search for lower electronic states, in the DFT code, 10 runs (203 to 205 atoms): 16 to 21 s each on one H100.", "r²SCAN single point, with a search for lower electronic states, in the DFT code, 5 runs (107 to 108 atoms): 103 to 130 s each on 8 vCPUs (AMD EPYC).", "PBEsol single point, with a search for lower electronic states, in the DFT code, 5 runs (107 to 108 atoms): 45 to 67 s each on 8 vCPUs (AMD EPYC).", "RPBE single point, with a search for lower electronic states, in the DFT code, 5 runs (107 to 108 atoms): 45 to 63 s each on 8 vCPUs (AMD EPYC)."]}